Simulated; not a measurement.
{"formula": "Ba2ScHO3", "space_group": "P4/nmm", "property": "orbital make-up of the electronic states", "method": {"name": "r²SCAN, with Löwdin's projections of the states", "program": "our DFT code", "known_error": "In our tests on 61 crystals, our DFT code and VASP agreed within 0.05 eV on a centre and 1 point on a share nine times in ten, but another choice of orbitals often changes a share by 10 to 60% of itself, and typically moves a centre by 0.1 eV, or by 0.3 for an early metal's d and 0.7 for a metal's p."}, "notes": ["Our DFT code projects the states on free atoms' orbitals, made orthogonal by Löwdin's method, and our own script averages over energy, so counts and shares are approximate.", "A shell's centre is the mean energy of the middle 80% of its filled states, over all its element's atoms, and its marks are the means around their 10% and 90% points. Its count includes its share of the bonds, so a formally empty shell has one too.", "What a shell has below the lowest energy that is counted, as in the 2s bands of N, O and F, is left out, so its count can be short.", "Energies are from the valence-band top, and states are counted down to −12 eV, or −17 for Ba 5p. A shell may have gaps between its marks, so its centre is a mean and needn't be a level. Weight in a distant band can pull a mark far out, and the centre too.", "The shares of the highest filled and the lowest empty state are means over any states that are degenerate with them. Those within 0.3 eV can differ, since a flatter band nearby can outweigh that state.", "The rest of the states lies in shells that aren't named, such as most elements' outer s, or in no orbital, as between the atoms. Most metals' empty p shells aren't projected on, so their neighbours' counts and shares take in part of that weight.", "The empty d shell of Ba is projected on for the shares, and not for the counts.", "The d shells of Ba and Sc are wide enough to take in part of the neighbours' states, so their weight in the filled states can be too high.", "These states are calculated without spin–orbit coupling, which would split Ba 5p.", "The remaining notes are on the crystal's structure and ground state.", "The gap in r²SCAN is typically 20 to 30% too narrow, by our tests."], "structure": {"origin_choice": 2, "cell": {"a": 4.147, "c": 13.879}, "sites": [["Ba", "2c", 0.25, 0.25, 0.1024], ["Ba", "2c", 0.25, 0.25, 0.374], ["Sc", "2c", 0.25, 0.25, 0.7684], ["O", "2c", 0.25, 0.25, 0.9122], ["O", "4f", 0.75, 0.25, 0.2529], ["H", "2c", 0.25, 0.25, 0.5832]], "relaxed_in": "r²SCAN", "starting_structure": "a guess, made by putting other elements into another crystal's structure, and relaxing or resizing it with learned potentials"}, "values": {"filled_shells": {"Ba 5p": {"electrons_per_atom": 5.9, "centre_eV": -10.79, "lower_mark_eV": -11.2, "upper_mark_eV": -10.1}, "Sc 3d": {"electrons_per_atom": 1.3, "centre_eV": -1.79, "lower_mark_eV": -3.7, "upper_mark_eV": -1.0}, "O 2p": {"electrons_per_atom": 5.2, "centre_eV": -1.33, "lower_mark_eV": -2.4, "upper_mark_eV": -0.4}, "H 1s": {"electrons_per_atom": 1.6, "centre_eV": -0.87, "lower_mark_eV": -2.2, "upper_mark_eV": -0.2}}, "shares_within_0.3_eV_of_the_valence_band_top_percent": {"O 2p": 68, "H 1s": 20, "Ba 5d": 6, "Sc 3d": 1, "the rest": 5}, "shares_within_0.3_eV_of_the_conduction_band_bottom_percent": {"Ba 5d": 74, "Sc 3d": 6, "O 2p": 3, "the rest": 17}, "shares_of_the_highest_filled_state_percent": {"O 2p": 68, "H 1s": 21, "Ba 5d": 1, "Sc 3d": 1, "the rest": 10}, "shares_of_the_lowest_empty_state_percent": {"Ba 5d": 93, "O 2p": 2, "the rest": 5}}, "ground_state": {"method": "r²SCAN", "program": "our DFT code", "energy_above_hull_meV_per_atom": 0, "magnetic_order": "none"}, "notes_on_the_results": {"notes": ["The highest energy at which Ba 5p holds most of the states is −10.43 eV, and the next band begins 7.15 eV above that."]}, "run_times": {"this_property": ["Our DFT code, r²SCAN single point with density of states, 2 runs (14 atoms, 108 k-points, 784-point k-mesh for the density of states): 21 to 23 s each on 16 vCPUs (Intel Xeon).", "Of these, the runs added for the analysis of the shells (methods run: r²SCAN) used 6.1 vCPU-minutes.", "Of these, the runs added for the analysis of the band edges (methods run: r²SCAN) used 5.6 vCPU-minutes.", "A calculation may also rest on runs that weren't added for it."]}}